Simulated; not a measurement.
{"series": "The ideal strength of fluorite-type crystals in shear on (1 1 1) along [1 1 -2]", "what_changes": "the crystal", "about": "These values are gathered from the members' own records, and the series may have further members that aren't given here. A pair of members is compared in the methods that have both. The methods disagree on it if two put it in opposite orders, each by more than any stated margin, and it's otherwise too close to tell if one is within that margin. Signs are counted likewise. A percentage is null where the mean size is within the margin. Agreement between methods doesn't show that they're right.", "quantities": [{"quantity": "the peak stress, in GPa", "methods_and_checks": [{"for": ["fluorite-type CaF2", "fluorite-type SrF2", "fluorite-type BaF2", "fluorite-type CeO2"], "about": "The ideal strength is the first peak of the true stress against the engineering strain, along a path that keeps the cell's periodicity and the symmetry that the load leaves. It is an upper bound for a crystal with no defects, and real ones usually fail far below it. Each functional followed its own path in VASP 6.6.1 (a patched build), but any value of HSE06's is an estimate from a single point. On the cases calculated so far, the main method missed its check against published measurements, most of them taken from abstracts or at second hand: a crystal's lowest limit in shear differed from the stress at an indenter's first pop-in by 38% (1.9 GPa) at the median of 22 crystals, and was the higher in 12, and the order was right in 83% of the pairs whose measurements differ by over 30%."}, {"for": ["fluorite-type CoSi2", "fluorite-type NiSi2", "fluorite-type PtAl2", "fluorite-type AuAl2"], "about": "The ideal strength is the first peak of the true stress against the engineering strain, along a path that keeps the cell's periodicity and the symmetry that the load leaves. It is an upper bound for a crystal with no defects, and real ones usually fail far below it. Each functional followed its own path in VASP 6.6.1 (a patched build). On the cases calculated so far, the main method missed its check against published measurements, most of them taken from abstracts or at second hand: a crystal's lowest limit in shear differed from the stress at an indenter's first pop-in by 38% (1.9 GPa) at the median of 22 crystals, and was the higher in 12, and the order was right in 83% of the pairs whose measurements differ by over 30%."}], "members": [{"member": "fluorite-type CaF2", "note": "In r²SCAN the path becomes unstable at about 16.3% strain and 7.79 GPa, which is 77% of its highest stress, by a soft phonon at q = (1, 0, 0). Beyond that the crystal would leave this path. It may fail there, or turn into a less symmetric form that carries more, which wasn't followed.", "r2SCAN": 10.1, "PBEsol": 8.73, "RPBE": 4.66, "HSE06": 8.92}, {"member": "fluorite-type CoSi2", "note": "In r²SCAN the path becomes unstable at about 20.2% strain and 16.6 GPa, which is 81% of its highest stress, by a long elastic wave that runs along about (-0.8, 0, 0.5) in x, y and z and moves the atoms along (0.6, 0, 0.8). Beyond that the crystal would leave this path. It may fail there, or turn into a less symmetric form that carries more, which wasn't followed.", "r2SCAN": 20.5, "PBEsol": 21.0, "RPBE": 17.6}, {"member": "fluorite-type NiSi2", "r2SCAN": 13.8, "PBEsol": 14.1, "RPBE": 10.9}, {"member": "fluorite-type SrF2", "note": "In r²SCAN the path becomes unstable at about 23.2% strain and 8.65 GPa, which is 81% of its highest stress, by a soft phonon at q = (1, 0, 0). Beyond that the crystal would leave this path. It may fail there, or turn into a less symmetric form that carries more, which wasn't followed.", "r2SCAN": 10.7, "PBEsol": 9.46, "RPBE": 5.62, "HSE06": 9.82}, {"member": "fluorite-type BaF2", "note": "In r²SCAN the path becomes unstable at about 27.2% strain and 7.07 GPa, which is 79% of its highest stress, by a soft phonon at q = (1, 0, 0). Beyond that the crystal would leave this path. It may fail there, or turn into a less symmetric form that carries more, which wasn't followed.", "r2SCAN": 8.98, "PBEsol": 8.42, "RPBE": 4.83, "HSE06": 8.66}, {"member": "fluorite-type CeO2", "note": "In r²SCAN the path becomes unstable at about 17.6% strain and 12.7 GPa, which is 77% of its highest stress, by a soft phonon at q = (1, 0, 0). Beyond that the crystal would leave this path. It may fail there, or turn into a less symmetric form that carries more, which wasn't followed.", "r2SCAN": 16.5, "PBEsol": 16.8, "RPBE": 9.96, "HSE06": 16.4}, {"member": "fluorite-type PtAl2", "note": "In r²SCAN the path becomes unstable at about 16.1% strain and 7.41 GPa, which is 57% of its highest stress, by a long elastic wave that runs along about (-0.1, 0, 1) in x, y and z and moves the atoms along (0, -1, 0). Beyond that the crystal would leave this path. It may fail there, or turn into a less symmetric form that carries more, which wasn't followed.", "r2SCAN": 12.9, "PBEsol": 10.1, "RPBE": 10.3}, {"member": "fluorite-type AuAl2", "note": "In r²SCAN the path becomes unstable at about 20.5% strain and 9.42 GPa, which is 95% of its highest stress, by a long elastic wave that runs along about (-0.2, 0, 1) in x, y and z and moves the atoms along (0, 1, 0). Beyond that the crystal would leave this path. It may fail there, or turn into a less symmetric form that carries more, which wasn't followed.", "r2SCAN": 9.91, "PBEsol": 9.44, "RPBE": 7.29}], "agreement": {"margin": 0.2, "all methods": {"on_each_member's_sign": {"agree": 8, "disagree": 0}, "on_each_pair's_order": {"agree": 23, "disagree": 3, "too_close_to_tell": 2}}, "PBEsol against r2SCAN": {"on_each_member's_sign": {"agree": 8, "disagree": 0}, "on_each_pair's_order": {"agree": 26, "disagree": 0, "too_close_to_tell": 2}, "mean_difference": -0.667, "mean_absolute_difference_as_percent_of_the_mean_size": 7.3, "mean_absolute_difference_in_changes_between_members_as_percent_of_their_mean_size": 28.5}, "RPBE against r2SCAN": {"on_each_member's_sign": {"agree": 8, "disagree": 0}, "on_each_pair's_order": {"agree": 23, "disagree": 3, "too_close_to_tell": 2}, "mean_difference": -4.03, "mean_absolute_difference_as_percent_of_the_mean_size": 31.2, "mean_absolute_difference_in_changes_between_members_as_percent_of_their_mean_size": 39.0}, "HSE06 against r2SCAN": {"on_each_member's_sign": {"agree": 4, "disagree": 0}, "on_each_pair's_order": {"agree": 6, "disagree": 0}, "mean_difference": -0.62, "mean_absolute_difference_as_percent_of_the_mean_size": 5.4, "mean_absolute_difference_in_changes_between_members_as_percent_of_their_mean_size": 16.4}}}, {"quantity": "the strain at the peak, in per cent", "methods_and_checks": [{"for": ["fluorite-type CaF2", "fluorite-type SrF2", "fluorite-type BaF2", "fluorite-type CeO2"], "about": "The ideal strength is the first peak of the true stress against the engineering strain, along a path that keeps the cell's periodicity and the symmetry that the load leaves. It is an upper bound for a crystal with no defects, and real ones usually fail far below it. Each functional followed its own path in VASP 6.6.1 (a patched build), but any value of HSE06's is an estimate from a single point. On the cases calculated so far, the main method missed its check against published measurements, most of them taken from abstracts or at second hand: a crystal's lowest limit in shear differed from the stress at an indenter's first pop-in by 38% (1.9 GPa) at the median of 22 crystals, and was the higher in 12, and the order was right in 83% of the pairs whose measurements differ by over 30%."}, {"for": ["fluorite-type CoSi2", "fluorite-type NiSi2", "fluorite-type PtAl2", "fluorite-type AuAl2"], "about": "The ideal strength is the first peak of the true stress against the engineering strain, along a path that keeps the cell's periodicity and the symmetry that the load leaves. It is an upper bound for a crystal with no defects, and real ones usually fail far below it. Each functional followed its own path in VASP 6.6.1 (a patched build). On the cases calculated so far, the main method missed its check against published measurements, most of them taken from abstracts or at second hand: a crystal's lowest limit in shear differed from the stress at an indenter's first pop-in by 38% (1.9 GPa) at the median of 22 crystals, and was the higher in 12, and the order was right in 83% of the pairs whose measurements differ by over 30%."}], "members": [{"member": "fluorite-type CaF2", "note": "In r²SCAN the path becomes unstable at about 16.3% strain and 7.79 GPa, which is 77% of its highest stress, by a soft phonon at q = (1, 0, 0). Beyond that the crystal would leave this path. It may fail there, or turn into a less symmetric form that carries more, which wasn't followed.", "r2SCAN": 24.5, "PBEsol": 23.2, "RPBE": 17.5}, {"member": "fluorite-type CoSi2", "note": "In r²SCAN the path becomes unstable at about 20.2% strain and 16.6 GPa, which is 81% of its highest stress, by a long elastic wave that runs along about (-0.8, 0, 0.5) in x, y and z and moves the atoms along (0.6, 0, 0.8). Beyond that the crystal would leave this path. It may fail there, or turn into a less symmetric form that carries more, which wasn't followed.", "r2SCAN": 31.5, "PBEsol": 31.5, "RPBE": 31.5}, {"member": "fluorite-type NiSi2", "r2SCAN": 23.8, "PBEsol": 25.6, "RPBE": 24.5}, {"member": "fluorite-type SrF2", "note": "In r²SCAN the path becomes unstable at about 23.2% strain and 8.65 GPa, which is 81% of its highest stress, by a soft phonon at q = (1, 0, 0). Beyond that the crystal would leave this path. It may fail there, or turn into a less symmetric form that carries more, which wasn't followed.", "r2SCAN": 31.5, "PBEsol": 28.0, "RPBE": 23.2}, {"member": "fluorite-type BaF2", "note": "In r²SCAN the path becomes unstable at about 27.2% strain and 7.07 GPa, which is 79% of its highest stress, by a soft phonon at q = (1, 0, 0). Beyond that the crystal would leave this path. It may fail there, or turn into a less symmetric form that carries more, which wasn't followed.", "r2SCAN": 35.0, "PBEsol": 35.0, "RPBE": 26.7}, {"member": "fluorite-type CeO2", "note": "In r²SCAN the path becomes unstable at about 17.6% strain and 12.7 GPa, which is 77% of its highest stress, by a soft phonon at q = (1, 0, 0). Beyond that the crystal would leave this path. It may fail there, or turn into a less symmetric form that carries more, which wasn't followed.", "r2SCAN": 28.0, "PBEsol": 28.0, "RPBE": 21.0}, {"member": "fluorite-type PtAl2", "note": "In r²SCAN the path becomes unstable at about 16.1% strain and 7.41 GPa, which is 57% of its highest stress, by a long elastic wave that runs along about (-0.1, 0, 1) in x, y and z and moves the atoms along (0, -1, 0). Beyond that the crystal would leave this path. It may fail there, or turn into a less symmetric form that carries more, which wasn't followed.", "r2SCAN": 33.0, "PBEsol": 29.3, "RPBE": 31.5}, {"member": "fluorite-type AuAl2", "note": "In r²SCAN the path becomes unstable at about 20.5% strain and 9.42 GPa, which is 95% of its highest stress, by a long elastic wave that runs along about (-0.2, 0, 1) in x, y and z and moves the atoms along (0, 1, 0). Beyond that the crystal would leave this path. It may fail there, or turn into a less symmetric form that carries more, which wasn't followed.", "r2SCAN": 24.5, "PBEsol": 26.9, "RPBE": 24.5}], "agreement": {"margin": 2.0, "all methods": {"on_each_member's_sign": {"agree": 8, "disagree": 0}, "on_each_pair's_order": {"agree": 14, "disagree": 4, "too_close_to_tell": 10}}, "PBEsol against r2SCAN": {"on_each_member's_sign": {"agree": 8, "disagree": 0}, "on_each_pair's_order": {"agree": 17, "disagree": 0, "too_close_to_tell": 11}, "mean_difference": -0.538, "mean_absolute_difference_as_percent_of_the_mean_size": 5.5, "mean_absolute_difference_in_changes_between_members_as_percent_of_their_mean_size": 50.3}, "RPBE against r2SCAN": {"on_each_member's_sign": {"agree": 8, "disagree": 0}, "on_each_pair's_order": {"agree": 16, "disagree": 3, "too_close_to_tell": 9}, "mean_difference": -3.93, "mean_absolute_difference_as_percent_of_the_mean_size": 14.2, "mean_absolute_difference_in_changes_between_members_as_percent_of_their_mean_size": 90.1}}}]}